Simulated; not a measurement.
{"series": "Diffusion of the host's own atoms along the Σ3 (110) twist boundary of metals", "what_changes": "the host", "about": "These values are gathered from the members' own records, and the series may have further members that aren't given here. A pair of members is compared in the methods that have both. The methods disagree on it if two put it in opposite orders, each by more than any stated margin, and it's otherwise too close to tell if one is within that margin. Signs are counted likewise. A percentage is null where the mean size is within the margin. Agreement between methods doesn't show that they're right.", "quantities": [{"quantity": "activation energy in the easiest direction, in eV", "methods_and_checks": ["r²SCAN forms and saddles in the DFT code, from a learned potential's search, with the other methods as single points on those structures, scaled to their own lattices. They're at 0 K, with one defect in a small periodic cell. Each activation energy counts from the lowest state in its own cell, so a boundary that binds the mover can have a higher one than the crystal and still carry more. H, B, C, N and O were made to travel only as interstitials. This sort missed its lab check, of activation energies in metals. Differences between guests in one metal were off by 0.41 eV, or 148% of their measured size. Differences between metals' self-diffusion were off by 0.50 eV, or 54% of their measured size. Most guests' measurements are of the triple product, which includes segregation, and were compared with the route's top over the guest in the perfect crystal. The median of three of our higher-energy boundaries stood for a polycrystal. Each was taken in its easiest direction, though a real polycrystal needs the harder ones too."], "members": [{"member": "Mo (bcc)", "r²SCAN": 3.67, "PBEsol": 3.57, "RPBE": 3.31}, {"member": "W (bcc)", "r²SCAN": 4.48, "PBEsol": 4.33, "RPBE": 4.08}], "agreement": {"margin": 0.05, "all methods": {"on_each_member's_sign": {"agree": 2, "disagree": 0}, "on_each_pair's_order": {"agree": 1, "disagree": 0}}, "PBEsol against r²SCAN": {"on_each_member's_sign": {"agree": 2, "disagree": 0}, "on_each_pair's_order": {"agree": 1, "disagree": 0}, "mean_difference": -0.125, "mean_absolute_difference_as_percent_of_the_mean_size": 3.1, "mean_absolute_difference_in_changes_between_members_as_percent_of_their_mean_size": 6.2}, "RPBE against r²SCAN": {"on_each_member's_sign": {"agree": 2, "disagree": 0}, "on_each_pair's_order": {"agree": 1, "disagree": 0}, "mean_difference": -0.38, "mean_absolute_difference_as_percent_of_the_mean_size": 9.3, "mean_absolute_difference_in_changes_between_members_as_percent_of_their_mean_size": 4.9}}}, {"quantity": "activation energy in the easiest direction less the perfect crystal's, in eV", "methods_and_checks": ["r²SCAN forms and saddles in the DFT code, from a learned potential's search, with the other methods as single points on those structures, scaled to their own lattices. They're at 0 K, with one defect in a small periodic cell. Each activation energy counts from the lowest state in its own cell, so a boundary that binds the mover can have a higher one than the crystal and still carry more. H, B, C, N and O were made to travel only as interstitials. This sort missed its lab check, of activation energies in metals. Differences between guests in one metal were off by 0.41 eV, or 148% of their measured size. Differences between metals' self-diffusion were off by 0.50 eV, or 54% of their measured size. Most guests' measurements are of the triple product, which includes segregation, and were compared with the route's top over the guest in the perfect crystal. The median of three of our higher-energy boundaries stood for a polycrystal. Each was taken in its easiest direction, though a real polycrystal needs the harder ones too."], "members": [{"member": "Mo (bcc)", "r²SCAN": -0.75, "PBEsol": -0.65, "RPBE": -0.64}, {"member": "W (bcc)", "r²SCAN": -1.01, "PBEsol": -0.82, "RPBE": -0.8}], "agreement": {"margin": 0.05, "all methods": {"on_each_member's_sign": {"agree": 2, "disagree": 0}, "on_each_pair's_order": {"agree": 1, "disagree": 0}}, "PBEsol against r²SCAN": {"on_each_member's_sign": {"agree": 2, "disagree": 0}, "on_each_pair's_order": {"agree": 1, "disagree": 0}, "mean_difference": 0.145, "mean_absolute_difference_as_percent_of_the_mean_size": 16.5, "mean_absolute_difference_in_changes_between_members_as_percent_of_their_mean_size": 34.6}, "RPBE against r²SCAN": {"on_each_member's_sign": {"agree": 2, "disagree": 0}, "on_each_pair's_order": {"agree": 1, "disagree": 0}, "mean_difference": 0.16, "mean_absolute_difference_as_percent_of_the_mean_size": 18.2, "mean_absolute_difference_in_changes_between_members_as_percent_of_their_mean_size": 38.5}}}]}